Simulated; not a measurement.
{"material": "Pmmn Cu₃Al(100) on I4₁/amd ScVO₄(101)", "family": "metals on semiconductors and insulators", "design": {"substrate": "ScVO4", "film": "Cu3Al", "fit": 1}, "method": "One abrupt interface between two stoichiometric slabs in vacuum, at 0 K, with the film strained to the substrate. Indices are on the axes of each space group's standard setting. Each crystal was relaxed beforehand in r²SCAN+rVV10 in VASP. The learned potential PET-MAD ranked its faces and endings, and with D3 chose the arrangement, and but for magnetic metals and some other magnets set the film's thinning and inner displacements and each slab's far face, which DFT holds as they are. r²SCAN+rVV10 in our DFT code (PAW, 480 eV, dipole correction) relaxed up to 6 Å on each side of the interface, and the same atoms of each slab alone, for up to three pairs of endings. The values are those of the pair with the highest work of separation less the cost of its two cuts, which is the potential's less what the bare slabs gain in DFT. Band edges are those of the unstrained bulk crystals in HSE06, plus any spin–orbit shift from r²SCAN in VASP, lined up by the atoms' potentials in each slab's middle, and followed to the interface along any field there.", "check_against_measurements": {"summary": "The barriers were compared with published measurements on 249 pairs, whatever face was measured and with a pair's two barriers related by its measured gap, and were 0.45 eV off for electrons and 0.53 for holes (root mean square), with the largest misses on wide gaps. Their differences between two substrates under one metal beat predicting none, though for electrons only narrowly without the gaps of over 5 eV, but those between two metals on one substrate didn't: they were 0.44 eV off against 0.38, though 70% of those measured at 0.2 eV or more had the right sign. The works were compared with those of 62 pairs, mostly from liquid drops on ceramics or glass and then raised by 28% (the median by which the solid metals' calculated surface energies exceed their liquids' measured surface tensions), and were 0.76 J/m² too high on average, most of all on nitrides, SiC and diamond, and their differences were worse than predicting none (1.04 against 0.54 J/m²). The dipole is unchecked. Where two metals' barriers were calculated to differ by 0.65 eV or more, the measured difference was typically a third of that, so a ranking of metals is the calculation's, and may not hold in real contacts. The 25 electron barriers that were calculated at 0.6 eV or less, with 1.5 eV or more for holes, were 0.5 eV too low on average. About a fifth of the library was added after this comparison: most of its magnets, ordered alloys and semimetals, every crystal of over 24 atoms, and those with Pr, Nd or a noble gas. Eleven electron barriers with those metals, seven of them Cr's, were then 0.77 eV off, or 0.43 without Cr on BN, which was 2.2 eV too low. Three more were stopped unfinished.", "properties": {"electron barrier": {"bar": "missed, with an error in a change of substrate of 0.63 eV, against a bar of 0.40 and 1.31 for predicting no change", "least_change_taken_as_resolved": "0.65 eV"}, "hole barrier": {"bar": "missed, with an error in a change of substrate of 0.80 eV, against a bar of 0.40 and 1.71 for predicting no change", "least_change_taken_as_resolved": "0.8 eV"}}, "failed": {"a barrier's change between two metals on one substrate": "an error of 0.44 eV, against a bar of 0.40 and 0.38 for predicting no change", "work of separation": "an error in a change of 1.04 J/m², against a bar of 0.45 and 0.54 for predicting no change"}}, "known_limit": "Against measurements of liquid metals on crystals with a gap, this method's works of separation did worse than predicting no change. They are those of ideal, clean faces, and can be many times the measured ones, above all on diamond, SiC and nitrides.", "warnings": ["Nothing tests how far the two crystals would react in time, or whether this interface could be grown. Other faces, endings or oxygen contents can give very different values."], "caution": "Some of these results are doubtful; see the notes after them.", "substrate": {"formula": "ScVO4", "space_group": "I4_1/amd", "lattice_lengths_A": [6.775, 6.775, 6.118], "face": "(101)", "cells_in_the_ending": 1, "outer_planes_before_relaxing": "Sc, O₃ at 0.4 Å, VO at 1.1 Å, VO at 2.3 Å", "on_the_relaxed_bare_face": "each element's outermost atom lies at a depth of 0.0 Å for O, 0.2 Å for Sc and 0.8 Å for V", "hse06_gap_eV": 4.14, "r2scan_rvv10_gap_without_spin_orbit_coupling_eV": 2.99, "spin_orbit_coupling_included": false, "bare_ionisation_energy_eV": 7.4, "bare_electron_affinity_eV": 3.26}, "film": {"formula": "Cu3Al", "space_group": "Pmmn", "lattice_lengths_A": [4.175, 5.096, 4.498], "face": "(100)", "cells_in_the_ending": 1, "outer_planes_before_relaxing": "Cu₃Al, Cu₃Al at 2.1 Å", "on_the_relaxed_bare_face": "each element's outermost atom lies at a depth of 0.0 Å for Al and 0.1 Å for Cu", "note": "The lattice lengths are the unstrained crystal's, and the bare levels the strained film's.", "bare_work_function_eV": 4.94}, "fit": "4 cells of Cu₃Al(100) on 3 of ScVO₄(101), with [001] along [10-1], in 92.8 Å² and 240 atoms; the film is strained by +1.5% and −0.3% in the plane and −0.2% along its normal", "values": {"electron_barrier_eV": 0.47, "hole_barrier_eV": 3.66, "work_of_separation_J_per_m2": 0.77, "shortest_distance_across_A": 1.89, "interface_dipole_eV": 1.21}, "standard_errors": {"electron_barrier_eV": 0.2, "hole_barrier_eV": 0.2, "interface_dipole_eV": 0.2}, "definitions": {"electron_barrier_eV": "The substrate's conduction edge less the Fermi level.", "hole_barrier_eV": "The Fermi level less the substrate's valence edge.", "work_of_separation_J_per_m2": "The energy to part the interface into two relaxed slabs, with the film still strained.", "shortest_distance_across_A": "The shortest distance between an atom of the substrate and one of the film.", "interface_dipole_eV": "How far joining raises the film's levels against the substrate's, from where a common vacuum level puts them.", "standard_errors": "Rough allowances for tied endings, a field in a slab, charge in r²SCAN's bands or a semimetal's gap on the k-mesh. They aren't statistical, and leave out the method's own error."}, "search": ["the learned potential PET-MAD, with D3's dispersion, relaxed 32 placings, and has a work of separation of 1.10 J/m² for this one", "ScVO₄ ends, before relaxing and in one cell of its face, in Sc, O₃ at 0.4 Å, VO at 1.1 Å, VO at 2.3 Å", "Cu₃Al ends, before relaxing and in one cell of its face, in Cu₃Al, Cu₃Al at 2.1 Å"], "other_endings": [], "bonding": "shortest distance across 1.89 Å (Al–O, the film's atom first); contacts within 1.17 times their covalent radii and 0.7 Å of both atoms' shortest: Al–O 2.2 per nm² at 1.89 Å, Cu–O 2.2 per nm² at 2.12 Å, Cu–Sc 5.4 per nm² at 2.64–3.11 Å, Al–Sc 2.2 per nm² at 3.27–3.28 Å", "structure": {"cell_A": [[7.33, 5.44, 0.0], [-9.721, 5.44, 0.0], [0.0, 0.0, 43.2]], "symbols": "Sc O O O O V V O O O O Sc Sc O O O O V V O O O O Sc Sc O O O O V V O O O O Sc Sc O O O O V V O O O O Sc Sc O O O O V V O O O O Sc Sc O O O O V V O O O O Sc Sc O O O O V V O O O O Sc Sc O O O O V V O O O O Sc Sc O O O O V V O O O O Sc Sc O O O O V V O O O O Sc Sc O O O O V V O O O O Sc Sc O O O O V V O O O O Sc Cu Cu Cu Al Cu Cu Cu Al Cu Cu Cu Al Cu Cu Cu Al Cu Cu Cu Al Cu Cu Cu Al Cu Cu Cu Al Cu Cu Cu Al Cu Cu Cu Al Cu Cu Cu Al Cu Cu Cu Al Cu Cu Cu Al Cu Cu Cu Al Cu Cu Cu Al Cu Cu Cu Al Cu Cu Cu Al Cu Cu Cu Al Cu Cu Cu Al Cu Cu Cu Al Cu Cu Cu Al Cu Cu Cu Al Cu Cu Cu Al Cu Cu Cu Al Cu Cu Cu Al", "substrate_atoms": 144, "positions_from_the_learned_potential_A": [[-2.73, 6.41, 7.27], [1.53, 7.86, 7.02], [-7.45, 4.63, 7.03], [-4.45, 5.14, 7.54], [-1.17, 7.57, 7.72], [0.21, 8.6, 7.79], [-4.35, 5.21, 9.18], [-2.94, 6.26, 9.27], [0.35, 8.7, 9.52], [-0.06, 5.82, 9.94], [-2.52, 9.14, 9.94], [-1.43, 7.38, 10.25], [-6.0, 3.98, 11.35], [-1.77, 5.48, 11.72], [-3.34, 7.6, 11.72], [-0.49, 8.08, 11.95], [-4.51, 5.09, 12.44], [-3.14, 6.11, 12.5], [-0.3, 8.22, 13.64], [-6.26, 3.79, 13.7], [-2.95, 6.25, 14.19], [-1.66, 8.83, 14.45], [-0.1, 6.73, 14.45], [-4.78, 4.89, 14.77], [-1.94, 7.0, 15.91], [-5.06, 3.05, 16.23], [-6.62, 5.15, 16.23], [-3.78, 5.63, 16.49], [-0.47, 8.09, 16.98], [-6.43, 3.67, 17.04], [-3.59, 5.77, 18.18], [-2.22, 6.79, 18.24], [-6.28, 3.77, 18.76], [0.72, 6.37, 18.99], [-1.77, 9.73, 18.98], [-0.74, 7.88, 19.24], [-5.25, 4.54, 20.36], [-0.99, 6.04, 20.77], [-2.58, 8.18, 20.77], [0.16, 8.55, 21.07], [-3.73, 5.67, 21.35], [-2.35, 6.69, 21.55], [0.35, 8.69, 22.73], [-5.59, 4.28, 22.72], [-2.3, 6.73, 23.25], [-1.02, 9.39, 23.49], [0.61, 7.18, 23.48], [-4.07, 5.42, 23.37], [1.3, 0.97, 7.27], [-4.15, 7.86, 7.02], [3.92, 4.63, 7.03], [6.92, 5.14, 7.54], [-6.85, 7.57, 7.72], [4.25, 3.16, 7.79], [7.02, 5.21, 9.18], [1.1, 0.82, 9.27], [4.39, 3.26, 9.52], [-5.74, 5.82, 9.94], [1.52, 3.7, 9.94], [2.61, 1.94, 10.25], [5.36, 3.98, 11.35], [-7.45, 5.48, 11.72], [0.7, 2.16, 11.72], [3.55, 2.64, 11.95], [-2.86, 10.53, 12.44], [0.9, 0.67, 12.5], [3.74, 2.78, 13.64], [5.11, 3.79, 13.7], [1.09, 0.81, 14.19], [2.37, 3.39, 14.45], [-5.79, 6.73, 14.45], [-3.14, 10.33, 14.77], [2.1, 1.56, 15.91], [-3.42, 8.49, 16.23], [4.75, 5.15, 16.23], [0.26, 0.19, 16.49], [3.57, 2.65, 16.98], [-4.78, 9.11, 17.04], [0.45, 0.33, 18.18], [1.82, 1.35, 18.24], [5.08, 3.79, 18.76], [-4.98, 6.36, 18.97], [2.25, 4.28, 19.0], [-6.41, 7.89, 19.24], [-3.57, 10.0, 20.38], [-6.7, 6.04, 20.78], [1.48, 2.73, 20.9], [4.19, 3.11, 21.1], [0.34, 0.29, 21.45], [-7.98, 6.69, 21.65], [-5.27, 8.71, 22.75], [-3.89, 9.73, 22.73], [-7.83, 6.62, 23.42], [3.13, 3.96, 23.6], [-5.02, 7.21, 23.54], [7.26, 5.45, 23.48], [2.95, 6.41, 7.27], [-0.12, 2.42, 7.02], [-1.77, 4.63, 7.03], [1.24, 5.14, 7.54], [-2.81, 2.13, 7.72], [-1.43, 3.16, 7.79], [1.34, 5.21, 9.18], [2.74, 6.26, 9.27], [-1.29, 3.26, 9.52], [5.63, 5.82, 9.94], [-4.17, 3.7, 9.94], [-3.08, 1.94, 10.25], [-0.32, 3.98, 11.35], [3.92, 5.48, 11.72], [2.35, 7.6, 11.72], [-2.13, 2.64, 11.95], [1.18, 5.09, 12.44], [2.55, 6.11, 12.5], [-1.94, 2.78, 13.64], [-0.57, 3.79, 13.7], [2.74, 6.25, 14.19], [-3.31, 3.39, 14.45], [-1.75, 1.29, 14.45], [0.9, 4.89, 14.77], [3.74, 7.0, 15.91], [0.62, 3.05, 16.23], [-0.94, 5.15, 16.23], [1.9, 5.63, 16.49], [-2.11, 2.65, 16.98], [-0.75, 3.67, 17.04], [2.1, 5.77, 18.18], [3.46, 6.79, 18.24], [-0.59, 3.77, 18.76], [-0.94, 0.91, 19.0], [-3.43, 4.27, 18.97], [-2.38, 2.46, 19.24], [0.46, 4.57, 20.38], [4.69, 6.06, 20.91], [-4.23, 2.71, 20.78], [-1.48, 3.11, 21.1], [2.02, 5.68, 21.45], [3.35, 6.74, 21.65], [-1.26, 3.31, 22.75], [0.12, 4.34, 22.73], [3.32, 6.91, 23.42], [-2.63, 3.99, 23.53], [-0.99, 1.84, 23.6], [1.63, 5.38, 23.48], [-3.01, 3.03, 36.09], [1.09, 1.34, 36.09], [-0.42, 3.38, 36.09], [-1.5, 1.0, 36.18], [0.98, 2.84, 34.02], [-0.1, 0.46, 34.02], [-1.6, 2.49, 34.02], [-0.54, 4.88, 34.03], [-3.01, 3.04, 31.96], [1.09, 1.34, 31.96], [-0.42, 3.38, 31.96], [-1.49, 1.01, 31.96], [0.96, 2.85, 29.93], [-0.08, 0.46, 29.94], [-1.63, 2.5, 29.91], [-0.56, 4.87, 29.92], [-3.01, 3.0, 27.72], [1.12, 1.39, 27.92], [-0.47, 3.39, 27.85], [-1.46, 1.01, 27.92], [1.04, 2.92, 25.91], [0.04, 0.42, 26.06], [-1.45, 2.41, 25.71], [-0.47, 4.94, 25.86], [-2.38, 9.83, 36.09], [1.73, 8.14, 36.09], [-7.11, 4.74, 36.09], [-0.86, 7.8, 36.18], [-5.71, 4.2, 34.02], [0.54, 7.26, 34.02], [-0.97, 9.29, 34.02], [-7.23, 6.24, 34.03], [-2.37, 9.84, 31.96], [1.73, 8.14, 31.96], [-7.12, 4.74, 31.96], [-0.85, 7.81, 31.96], [-5.72, 4.19, 29.84], [0.55, 7.3, 29.89], [-0.93, 9.29, 29.89], [-7.21, 6.22, 29.87], [-2.36, 9.79, 27.96], [1.72, 8.1, 27.68], [-7.16, 4.75, 27.69], [-0.87, 7.79, 27.6], [-5.63, 4.26, 25.71], [0.59, 7.29, 25.57], [-0.93, 9.33, 25.57], [-7.26, 6.36, 25.19], [0.65, 5.75, 36.09], [4.76, 4.06, 36.09], [3.25, 6.1, 36.09], [2.17, 3.72, 36.18], [4.65, 5.56, 34.02], [3.56, 3.18, 34.02], [2.06, 5.21, 34.02], [3.13, 7.6, 34.03], [0.66, 5.76, 31.96], [4.76, 4.06, 31.96], [3.24, 6.1, 31.96], [2.18, 3.73, 31.96], [4.65, 5.54, 29.93], [3.57, 3.16, 29.91], [2.06, 5.24, 29.94], [3.12, 7.62, 29.87], [0.61, 5.79, 27.96], [4.75, 4.01, 27.85], [3.31, 6.12, 27.92], [2.18, 3.75, 27.92], [4.74, 5.6, 25.91], [3.53, 3.36, 25.71], [2.06, 5.37, 26.06], [3.24, 7.53, 25.19], [-6.04, 7.11, 36.09], [-1.94, 5.42, 36.09], [-3.45, 7.46, 36.09], [-4.53, 5.08, 36.18], [-2.04, 6.92, 34.02], [-3.13, 4.54, 34.02], [-4.63, 6.57, 34.02], [-3.57, 8.96, 34.03], [-6.04, 7.12, 31.96], [-1.94, 5.42, 31.96], [-3.45, 7.46, 31.96], [-4.52, 5.09, 31.96], [-2.03, 6.93, 29.83], [-3.13, 4.55, 29.86], [-4.63, 6.57, 29.87], [-3.58, 8.93, 29.92], [-6.08, 7.13, 27.72], [-1.97, 5.42, 27.79], [-3.46, 7.43, 27.79], [-4.53, 5.08, 27.78], [-2.11, 6.87, 25.46], [-3.08, 4.44, 25.74], [-4.71, 6.65, 25.73], [-3.49, 9.0, 25.86]], "relaxed_positions_A": [[-2.73, 6.41, 7.27], [1.53, 7.86, 7.02], [-7.45, 4.63, 7.03], [-4.45, 5.14, 7.54], [-1.17, 7.57, 7.72], [0.21, 8.6, 7.79], [-4.35, 5.21, 9.18], [-2.94, 6.26, 9.27], [0.35, 8.7, 9.52], [-0.06, 5.82, 9.94], [-2.52, 9.14, 9.94], [-1.43, 7.38, 10.25], [-6.0, 3.98, 11.35], [-1.77, 5.48, 11.72], [-3.34, 7.6, 11.72], [-0.49, 8.08, 11.95], [-4.51, 5.09, 12.44], [-3.14, 6.11, 12.5], [-0.3, 8.22, 13.64], [-6.26, 3.79, 13.7], [-2.95, 6.25, 14.19], [-1.66, 8.83, 14.45], [-0.1, 6.73, 14.45], [-4.78, 4.89, 14.77], [-1.94, 7.0, 15.91], [-5.06, 3.05, 16.23], [-6.62, 5.15, 16.23], [-3.78, 5.63, 16.49], [-0.47, 8.09, 16.98], [-6.43, 3.67, 17.04], [-3.59, 5.77, 18.18], [-2.22, 6.79, 18.24], [-6.26, 3.79, 18.73], [0.73, 6.4, 18.96], [-1.74, 9.73, 18.96], [-0.75, 7.88, 19.3], [-5.28, 4.52, 20.42], [-0.98, 6.06, 20.73], [-2.56, 8.18, 20.73], [0.2, 8.59, 21.05], [-3.75, 5.65, 21.32], [-2.37, 6.67, 21.51], [0.37, 8.71, 22.74], [-5.57, 4.31, 22.71], [-2.3, 6.73, 23.18], [-0.99, 9.39, 23.52], [0.63, 7.22, 23.53], [-4.04, 5.44, 23.42], [1.3, 0.97, 7.27], [-4.15, 7.86, 7.02], [3.92, 4.63, 7.03], [6.92, 5.14, 7.54], [-6.85, 7.57, 7.72], [4.25, 3.16, 7.79], [7.02, 5.21, 9.18], [1.1, 0.82, 9.27], [4.39, 3.26, 9.52], [-5.74, 5.82, 9.94], [1.52, 3.7, 9.94], [2.61, 1.94, 10.25], [5.36, 3.98, 11.35], [-7.45, 5.48, 11.72], [0.7, 2.16, 11.72], [3.55, 2.64, 11.95], [-2.86, 10.53, 12.44], [0.9, 0.67, 12.5], [3.74, 2.78, 13.64], [5.11, 3.79, 13.7], [1.09, 0.81, 14.19], [2.37, 3.39, 14.45], [-5.79, 6.73, 14.45], [-3.14, 10.33, 14.77], [2.1, 1.56, 15.91], [-3.42, 8.49, 16.23], [4.75, 5.15, 16.23], [0.26, 0.19, 16.49], [3.57, 2.65, 16.98], [-4.78, 9.11, 17.04], [0.45, 0.33, 18.18], [1.82, 1.35, 18.24], [5.12, 3.82, 18.73], [-4.98, 6.38, 18.94], [2.26, 4.28, 18.98], [-6.42, 7.89, 19.29], [-3.59, 9.99, 20.42], [-6.67, 6.07, 20.77], [1.52, 2.74, 20.89], [4.26, 3.22, 20.99], [0.36, 0.27, 21.43], [-7.97, 6.69, 21.66], [-5.26, 8.75, 22.68], [-3.84, 9.75, 22.68], [-7.82, 6.62, 23.42], [3.14, 3.99, 23.49], [-5.04, 7.22, 23.34], [7.28, 5.45, 23.5], [2.95, 6.41, 7.27], [-0.12, 2.42, 7.02], [-1.77, 4.63, 7.03], [1.24, 5.14, 7.54], [-2.81, 2.13, 7.72], [-1.43, 3.16, 7.79], [1.34, 5.21, 9.18], [2.74, 6.26, 9.27], [-1.29, 3.26, 9.52], [5.63, 5.82, 9.94], [-4.17, 3.7, 9.94], [-3.08, 1.94, 10.25], [-0.32, 3.98, 11.35], [3.92, 5.48, 11.72], [2.35, 7.6, 11.72], [-2.13, 2.64, 11.95], [1.18, 5.09, 12.44], [2.55, 6.11, 12.5], [-1.94, 2.78, 13.64], [-0.57, 3.79, 13.7], [2.74, 6.25, 14.19], [-3.31, 3.39, 14.45], [-1.75, 1.29, 14.45], [0.9, 4.89, 14.77], [3.74, 7.0, 15.91], [0.62, 3.05, 16.23], [-0.94, 5.15, 16.23], [1.9, 5.63, 16.49], [-2.11, 2.65, 16.98], [-0.75, 3.67, 17.04], [2.1, 5.77, 18.18], [3.46, 6.79, 18.24], [-0.55, 3.8, 18.73], [-0.94, 0.92, 18.98], [-3.41, 4.27, 18.94], [-2.38, 2.45, 19.29], [0.45, 4.55, 20.42], [4.71, 6.1, 20.89], [-4.2, 2.73, 20.77], [-1.37, 3.15, 20.99], [2.01, 5.7, 21.43], [3.35, 6.75, 21.65], [-1.23, 3.31, 22.68], [0.14, 4.38, 22.68], [3.33, 6.92, 23.42], [-2.62, 3.96, 23.36], [-0.95, 1.85, 23.48], [1.65, 5.39, 23.51], [-3.03, 3.04, 36.23], [1.08, 1.35, 36.23], [-0.43, 3.39, 36.23], [-1.51, 1.01, 36.32], [0.97, 2.85, 34.16], [-0.11, 0.47, 34.17], [-1.62, 2.5, 34.17], [-0.55, 4.89, 34.17], [-3.02, 3.05, 32.1], [1.08, 1.35, 32.1], [-0.44, 3.39, 32.1], [-1.5, 1.02, 32.1], [0.97, 2.83, 30.06], [-0.08, 0.45, 30.07], [-1.61, 2.5, 30.03], [-0.55, 4.87, 30.06], [-3.02, 2.99, 27.89], [1.12, 1.37, 28.02], [-0.45, 3.38, 27.98], [-1.46, 0.99, 28.04], [1.02, 2.91, 26.0], [0.03, 0.45, 26.11], [-1.51, 2.43, 25.87], [-0.5, 4.93, 25.96], [-2.39, 9.85, 36.23], [1.72, 8.15, 36.23], [-7.12, 4.75, 36.23], [-0.88, 7.81, 36.32], [-5.72, 4.21, 34.16], [0.52, 7.27, 34.17], [-0.98, 9.3, 34.17], [-7.24, 6.25, 34.17], [-2.38, 9.85, 32.1], [1.72, 8.15, 32.1], [-7.13, 4.75, 32.1], [-0.86, 7.82, 32.1], [-5.74, 4.17, 29.99], [0.54, 7.28, 30.0], [-0.93, 9.28, 29.99], [-7.2, 6.21, 30.0], [-2.35, 9.8, 28.05], [1.73, 8.1, 27.79], [-7.15, 4.75, 27.77], [-0.86, 7.79, 27.73], [-5.64, 4.27, 25.82], [0.58, 7.31, 25.65], [-0.94, 9.33, 25.65], [-7.25, 6.4, 25.2], [0.64, 5.77, 36.23], [4.74, 4.07, 36.23], [3.23, 6.11, 36.23], [2.15, 3.73, 36.32], [4.64, 5.57, 34.16], [3.55, 3.19, 34.17], [2.05, 5.22, 34.17], [3.12, 7.61, 34.17], [0.65, 5.77, 32.1], [4.74, 4.07, 32.1], [3.23, 6.11, 32.1], [2.16, 3.74, 32.1], [4.64, 5.54, 30.06], [3.57, 3.16, 30.03], [2.07, 5.23, 30.07], [3.12, 7.62, 30.01], [0.63, 5.78, 28.06], [4.76, 4.03, 27.98], [3.28, 6.11, 28.03], [2.17, 3.74, 28.03], [4.7, 5.6, 26.0], [3.52, 3.32, 25.85], [2.06, 5.36, 26.11], [3.28, 7.55, 25.19], [-6.05, 7.13, 36.23], [-1.95, 5.43, 36.23], [-3.46, 7.47, 36.23], [-4.54, 5.09, 36.32], [-2.06, 6.93, 34.16], [-3.14, 4.55, 34.17], [-4.64, 6.58, 34.17], [-3.58, 8.97, 34.17], [-6.05, 7.13, 32.1], [-1.95, 5.43, 32.1], [-3.46, 7.47, 32.1], [-4.53, 5.1, 32.1], [-2.03, 6.92, 29.97], [-3.13, 4.54, 30.02], [-4.62, 6.57, 30.01], [-3.57, 8.94, 30.05], [-6.08, 7.12, 27.88], [-1.96, 5.4, 27.95], [-3.46, 7.44, 27.94], [-4.55, 5.06, 27.97], [-2.14, 6.87, 25.71], [-3.13, 4.48, 25.91], [-4.7, 6.61, 25.9], [-3.53, 9.01, 25.95]], "largest_force_eV_per_A": 0.031}, "notes_on_the_results": {"warnings": ["The Fermi level has reached r²SCAN's own conduction band, whose carriers hold it back, so the barriers are less sure. The edges are read just behind the relaxed atoms."]}, "run_times": ["structure search with the learned potential PET-MAD and D3 (240 atoms): 615 s on 16 vCPUs (AMD EPYC).", "r²SCAN+rVV10 potentials and edges of a bulk crystal in our DFT code (12 atoms): 7 s on 16 vCPUs (AMD EPYC).", "HSE06 band edges of a bulk crystal in our DFT code (12 atoms): 10 s on 16 vCPUs (AMD EPYC).", "r²SCAN+rVV10 relaxation of a slab in our DFT code, 3 runs (96 to 240 atoms): 96 to 982 s each on 16 vCPUs (AMD EPYC, Intel Xeon).", "r²SCAN+rVV10 single point of a slab in our DFT code (240 atoms): 402 s on 60 vCPUs (AMD EPYC).", "r²SCAN+rVV10 single point of a slab in our DFT code, 2 runs (96 to 144 atoms): 144 to 213 s each on 16 vCPUs (AMD EPYC)."]}